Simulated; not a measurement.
{"formula": "TaIr4Al5", "space_group": "P4/mmm", "property": "Bader charges", "method": {"name": "r²SCAN, with Bader's analysis of the density", "program": "our DFT code", "known_error": "In our tests on over 100 crystals, our DFT code's and VASP's mean charges of an element differed by 0.01 e in the median, and by about 0.3 e at most, in perchlorates, where our DFT code's match a calculation with all the electrons."}, "notes": ["Sites are numbered by element in the order of the structure's list, and are given only where an element's atoms differ by 0.05 e or more.", "A Bader charge is not an oxidation state: in a salt it's usually smaller, and in an alloy it also counts how the atoms share the space.", "Our own script averages the atoms' charges, and gives any maximum of the density on a bond between two like atoms of a non-metal or metalloid to those atoms.", "Electrons between the atoms, as in an electride, count as an atom's unless the density has a maximum there.", "The values leave out spin–orbit coupling."], "structure": {"cell": {"a": 2.959, "c": 16.027}, "sites": [["Ta", "1a", 0, 0, 0], ["Ir", "2g", 0, 0, 0.2155], ["Ir", "2g", 0, 0, 0.4057], ["Al", "1d", 0.5, 0.5, 0.5], ["Al", "2h", 0.5, 0.5, 0.1207], ["Al", "2h", 0.5, 0.5, 0.3099]], "relaxed_in": "r²SCAN", "starting_structure": "a guess, made by putting other elements into a known structure and scaling its cell"}, "values": {"mean_charges_e": {"Ta": -0.25, "Ir": -2.41, "Al": 1.98}, "charges_of_unlike_sites_e": {"Ir1": -2.53, "Ir2": -2.29, "Al1": 2.3, "Al2": 1.5, "Al3": 2.29}, "mean_basin_volumes_Å3": {"Ta": 20.1, "Ir": 23.2, "Al": 5.5}}, "ground_state": {"method": "r²SCAN", "program": "our DFT code", "energy_above_hull_meV_per_atom": 31, "magnetic_order": "none"}, "run_times": {"this_property": ["Our DFT code, r²SCAN single point with Bader charges (10 atoms, 676 k-points): 26 s on 4 vCPUs (AMD EPYC)."]}}